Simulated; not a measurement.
{"what": "One Ar atom of 15 eV hits a rearranged form of amorphous Al₂O₃ with F, along the normal, as an ion from a plasma would", "aimed_at": "point 1 of an evenly scattered sequence", "series": "Other records change one of the energy, the projectile, the angle, the aim and the surface.", "method": "Born–Oppenheimer dynamics on r²SCAN forces from plane-wave PAW DFT in VASP, at a cutoff of 400 eV, with the PAW files Al_GW, O_GW_new, H_GW, F_GW_new and Ar_GW, the Γ point, Gaussian smearing of 0.08 eV and no dipole correction. Our script moved the atoms by velocity Verlet, with a varying time step. The slab was relaxed in r²SCAN, to forces of 0.04 eV/Å, and starts at rest, with no thermal or zero-point motion. The Ar arrives as a neutral atom with 15 eV far from the surface, and stands for an ion that has been neutralised on its way in. The atoms at the slab's back are on weak springs, with friction and a mass of at least 16 daltons, so that they take up the shock as a deep solid would. Atoms over 6.0 Å to the side of the first contact have a weaker friction, which takes up what would have spread sideways, unless the projectile has touched them or they're off their sites. Spin-polarised states are tried as atoms come loose. They're also tried every 70 steps while a bond is broken. If a trial's state is lower, and the atom or group that gains the moment is loose, that gets the difference back as motion, having been pulled back by too high a state. Otherwise the difference is lost. Whatever comes clear of the slab is taken out of the cell, and its energy is corrected for the rest of its way by calculating it and the slab apart. The run ends 60 fs after the last atom had 1 eV or was on its way out, or at a limit of time or steps. It goes on for up to 510 fs after the hardest collision while a halogen, or a projectile heavier than He, is driven in and most of the energy is potential, since it may then rebound. If a bond has changed, an atom other than H is over 2 Å from its place, or the slab has gained or lost an atom, it's then relaxed with its back held, which is a sudden quench.", "surface": "The slab was cut from a glass that the learned potential PET-MAD-S 1.6 quenched from the melt, and that r²SCAN+rVV10 relaxed to zero stress. Its lower part is held, and carries three split water molecules. That potential placed the water, and annealed the slab, and r²SCAN+rVV10 then chose among several forms. The top's F atoms took the places of the hydroxyls from four split water molecules. This is one patch of 1.1 nm² of one glass, whose sites differ from each other and from other patches'. All that, and any count in its name, describes the surface as it was first made. A further search with nothing added, on learned potentials and then in DFT, found a rearranged form, which is the start here. Its energy against the first, in eV a cell, is -1.16 in r²SCAN+rVV10, -1.45 in RPBE and -1.20 in rev-vdW-DF2. Back bonds broken: 5 Al–O and 3 Al–F. New ones: 3 Al–F and 3 Al–O. Some F has gone into the slab, down to 3.6 Å under its top cation. A real surface needn't have this form. For this impact it was repeated sideways, to 2 times the area. The cell is Al₇₂O₁₀₆F₁₆H₁₂, over 222 Å², and 11.4 Å thick. Here only 60 atoms count as its back, and the rest are free.", "known_errors": "This is one trajectory, and no yield or mean. The first collision changes smoothly with the aim and the energy, but what leaves and what damage stays can change wholly with a shift of a few tenths of an Å, as a real surface's vibrations would bring. The surface is undamaged, where one under a plasma is soon disordered. The electrons stay in their ground state, so an ion's neutralisation energy and any heating of the electrons are left out. Along the part of its path that lies no more than 1 Å outside the slab, Lindhard and Scharff's formula puts the projectile's loss to them at 1.3 eV (9% of its energy), which is only a rough guide for so slow an atom, and ignores the slab's gap, which should lessen it. The usual cells' sizes and frictions were tested with the learned potential NEP89 and a ZBL repulsion, on 780 impacts of Ar at 25 to 75 eV on 13 surfaces, against cells of about 800 to 1,500 atoms, which for the amorphous ones were wider but no deeper. The projectile's fate was the same in 97%, and the energy that it kept differed by a mean 0.4% of the impact's. Where either cell lost an atom off its top, both lost as many in about 70%. The counts of broken bonds differed by 28% of their mean. This sort of impact hasn't been checked against measurements.", "depths": "Depths count down from the host's top, which is the highest atom of its own elements in the slab at rest, outside any loose molecule, and are negative above that. Bonds are judged by distance.", "first_atoms_near_the_line_of_flight_in_r²SCAN": [{"atom": "F", "depth_Å": -0.71, "off_the_line_by_Å": 1.32, "bonded_to": "1 Al", "its_shortest_bond_Å": 1.65, "Bader_charge_e": -0.85}, {"atom": "Al", "depth_Å": 0.52, "off_the_line_by_Å": 1.45, "bonded_to": "3 O and 1 F", "its_shortest_bond_Å": 1.65, "Bader_charge_e": 2.49}, {"atom": "O", "depth_Å": 1.28, "off_the_line_by_Å": 0.58, "bonded_to": "3 Al", "its_shortest_bond_Å": 1.79, "Bader_charge_e": -1.66}, {"atom": "Al", "depth_Å": 2.06, "off_the_line_by_Å": 1.29, "bonded_to": "4 O", "its_shortest_bond_Å": 1.77, "Bader_charge_e": 2.49}], "outcome_in_r²SCAN": "The Ar is reflected, and keeps 2.59 eV (17.2% of its energy). Nothing else leaves within 253 fs. No bond is left broken or new.", "the_trajectory_in_r²SCAN": {"fs": 253, "steps": 97, "the_projectile's_greatest_depth_Å": 0.0, "its_closest_approaches_Å": {"Al": 2.29, "F": 1.9, "O": 2.0}, "what_came_clear": [{"what": "Ar", "through": "the top", "clear_after_fs": 193, "kinetic_energy_far_away_eV": 2.59, "degrees_from_the_normal": 42, "turned_by_degrees": 138, "cost_of_the_rest_of_its_way_when_taken_out_eV": 0.02}], "greatest_kinetic_energy_of_one_of_the_slab's_atoms_eV": {"Al": {"in_the_trajectory": 0.86, "from_a_head-on_collision_of_two_free_atoms": 14.44}, "O": {"in_the_trajectory": 2.2, "from_a_head-on_collision_of_two_free_atoms": 12.25}, "F": {"in_the_trajectory": 3.96, "from_a_head-on_collision_of_two_free_atoms": 13.11}}, "where_the_energy_is_at_the_end_eV": {"the_motion_of_all_that_left": 2.59, "the_motion_of_all_that_stayed": 3.75, "potential_energy": 4.55, "taken_up_by_friction": 4.18, "lost_by_the_total's_error": -0.08}, "some_steps": {"columns": ["fs", "the projectile's depth, Å", "its kinetic energy, eV", "its nearest atom, Å", "the slab's kinetic energy, eV", "the potential energy, eV"], "rows": [[1.3, -3.66, 15.02, "F 3.24", 0.0, -0.02], [8.9, -3.01, 14.9, "F 2.66", 0.0, 0.09], [16.7, -2.36, 13.94, "F 2.15", 0.06, 1.0], [24.9, -1.72, 10.89, "F 1.90", 1.26, 2.85], [34.3, -1.11, 9.04, "F 2.25", 4.0, 1.91], [44.7, -0.55, 5.91, "O 2.01", 4.2, 4.86], [47.0, -0.45, 5.04, "O 2.00", 4.47, 5.46], [59.9, -0.12, 2.79, "O 2.39", 4.16, 8.0], [100.2, -0.22, 2.15, "O 2.77", 4.83, 7.86], [136.2, -0.98, 2.48, "O 2.81", 5.85, 5.7], [154.2, -1.44, 2.59, "O 3.10", 4.95, 6.15], [190.2, -2.4, 2.61, "O 3.71", 4.82, 5.0], [232.2, null, null, null, 4.48, 4.27]]}}, "the_hardest_collision": {"about": "The step with the greatest force on the projectile, before anything had left. Its potential energy counts from the slab at rest and the projectile far away, and is a single point in each method on r²SCAN's structures.", "fs": 47.0, "depth_Å": -0.45, "nearest_atom": "O", "distance_Å": 2.0, "r²SCAN_force_eV_per_Å": 10.4, "the_projectile's_kinetic_energy_eV": 5.04, "potential_energy_eV": {"r²SCAN": 5.45, "r²SCAN+rVV10": 5.27, "PBEsol": 5.1, "RPBE": 5.97}, "the_methods'_spread": "0.87 eV, which is 6% of the impact's energy"}, "starting_structure": {"about": "36 atoms at and beneath the first contact, relaxed in r²SCAN. All places are in Cartesian Å, with x and y from the aim, and z from the host's top. The line of flight crosses x = y = 0 at z = 3.35.", "cell": [[10.29, 10.699, 0.0], [-10.437, 10.699, 0.0], [0.0, 0.0, 25.4]], "r²SCAN_gap_on_these_k-points_eV": 4.71, "atoms": ["F 2.78 3.52 1.32", "F -2.03 4.03 1.28", "F 1.31 0.20 0.71", "O 0.20 2.82 0.00", "Al 1.85 3.52 -0.03", "F 1.88 -3.05 -0.18", "Al -1.27 3.82 -0.18", "Al 0.83 1.19 -0.52", "O -0.89 -5.21 -0.84", "O -3.38 0.00 -0.87", "F 4.48 -1.76 -0.88", "Al 0.64 -4.19 -0.97", "O 2.32 2.09 -1.09", "O -3.52 -3.07 -1.13", "O -0.54 -2.79 -1.28", "O -2.20 2.72 -1.27", "O -0.52 0.25 -1.28", "Al -4.17 -1.42 -1.35", "Al -2.14 0.96 -1.58", "Al -1.95 -3.92 -1.60", "Al 2.96 -2.70 -1.61", "O 1.78 -1.16 -2.01", "Al 0.00 -1.29 -2.06", "Al 3.75 2.17 -2.23", "O 4.21 0.45 -2.45", "O 1.64 -3.84 -2.53", "F 1.19 4.17 -2.94", "O -4.27 -1.19 -3.12", "Al 3.00 -0.57 -3.15", "O 3.62 -2.26 -3.32", "O -2.57 0.87 -3.34", "O 0.15 1.45 -3.55", "O -0.71 -1.29 -3.73", "O 2.84 2.32 -3.78", "Al 1.13 2.76 -3.98", "Al -1.06 0.47 -4.27"]}, "run_times": ["r²SCAN relaxation in VASP (206 atoms): 4,001 s on 32 vCPUs (AMD EPYC).", "single points of a free atom or molecule in VASP, in several spin states (r²SCAN) (1 atoms): 32 s on 16 vCPUs (AMD EPYC).", "a leg of a r²SCAN trajectory in VASP, 2 runs (207 atoms): 6,272 to 7,379 s each on 32 vCPUs (AMD EPYC, Intel Xeon).", "single points in VASP (r²SCAN, r²SCAN+rVV10, PBEsol, RPBE), 2 runs (206 to 207 atoms): 502 to 693 s each on 32 vCPUs (AMD EPYC).", "single points of a free atom or molecule in VASP, in several spin states (r²SCAN, r²SCAN+rVV10, PBEsol, RPBE) (1 atoms): 54 s on 16 vCPUs (AMD EPYC).", "r²SCAN single point in VASP, with Bader's charges by critic2 (206 atoms): 301 s on 32 vCPUs (AMD EPYC)."]}